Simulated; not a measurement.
{"subject": "Diffusion of Cu along the Σ9 (221)[1-10] symmetric tilt boundary of Rh (fcc)", "series": ["Solutes and the host's own atoms diffusing along the Σ9 (221)[1-10] symmetric tilt boundary of Rh (fcc), in which the moving element changes", "Diffusion of Cu along grain boundaries of Rh (fcc), in which the boundary changes", "Diffusion of Cu along the Σ9 (221)[1-10] symmetric tilt boundary of metals, in which the host changes"], "method": "Plane-wave PAW r²SCAN, at a cutoff of 450 eV, with no spin–orbit coupling, zero-point energy, tunnelling or entropy. The periodic cell has 152 sites and one defect, 9.7 Å from its images. Its size is fixed, as are the atoms at its second boundary, 12.3 Å away. The perfect crystal's cell has 108 sites, and meshes that are about as dense. A learned potential proposed the defect's forms and the hops between them, some of several atoms at once, within about 4.5 Å of the boundary. An optimiser of ours then relaxed on r²SCAN's forces the forms that might be lowest, and the forms and saddles of the lowest routes, aiming at 0.03 eV/Å, on 4 k-points and with a Gaussian smearing of 0.25 eV. Those runs had no spin. Hops in which atoms pass from site to site in a ring round the cell were left out. Each relaxed hop was traced from end to end, in steps that move no atom by more than about 1 Å, so a short one may have no points but its ends and its top. No frequencies were calculated. Each energy is a single point on 28 k-points, with a search for lower electronic states, extrapolated from a smearing of 0.15 eV. There the program solves a few k-points and interpolates to the rest, and the search's trials take a coarser mesh. The other methods are such single points on r²SCAN's deciding structures, on 28 k-points, scaled to their own volume of Rh: PBEsol (360 eV, lengths × 0.9943) and RPBE (360 eV, lengths × 1.0142). Lengths, charges and moments are r²SCAN's. A route is a chain of hops that carries Cu on without end, at least partly along the named direction, and its migration barrier is its highest point over that defect's lowest form. A guest and its vacancy or extra atom travel together, within about half the cell's width, so routes on which they part are left out. Each activation energy counts from the lowest state in its own cell, so where the boundary binds the mover it can have a higher one than the crystal and still carry more. An activation energy adds the cost of forming that defect from the lowest state of Cu in the same cell, with the host's atoms taken from or given to the perfect crystal.", "known_errors": "In random cases without a gap, a second search, twice as hard and on another potential, changed the easiest direction's value by 0.03 eV on average (2% of the mean value), and by over 0.1 eV in 4 of 32, and the other direction's by 0.02 eV on average (1% of the mean value), and by over 0.1 eV in 3 of 32. In tests, mostly of metals' grain boundaries, a new search in a cell of about twice the area changed the easiest direction's value by 0.15 eV on average (8% of the mean value), and by over 0.1 eV in 7 of 12, and the other direction's by 0.13 eV on average (6% of the mean value), and by over 0.1 eV in 3 of 11. One ordered boundary or interface at 0 K isn't a real one, which is more disordered and has many routes.", "lab_check": "This sort missed its lab check, of activation energies in metals. Differences between guests in one metal were off by 0.41 eV, or 148% of their measured size. Differences between metals' self-diffusion were off by 0.50 eV, or 54% of their measured size. Most guests' measurements are of the triple product, which includes segregation, and were compared with the route's top over the guest in the perfect crystal. The median of three of our higher-energy boundaries stood for a polycrystal. Each was taken in its easiest direction, though a real polycrystal needs the harder ones too.", "clean_boundary": {"method": "r²SCAN", "crystal": "fcc", "sigma": 9, "disorientation_deg": 38.94, "energy_J_m2": 1.179, "excess_volume_A": 0.27, "work_of_separation_J_m2": 3.84, "roomiest_hole_radius_A": 2.08, "roomiest_hole_radius_in_the_bulk_A": 1.9, "repeat_in_coincidence_cells": 1, "found_by": "A search of 1,850 trials on interatomic potentials, ranked by the learned PET-MAD, varied the grains' slide, the boundary's number of atoms and its repeat, at the crystal's composition. r²SCAN relaxed the lowest candidates, and this is the lowest of those that ended soundly, or the simplest that ties with it."}, "in_the_perfect_crystal": [{"defect": "Cu on a site", "searched": {"PET-MAD": {"starts": 5, "forms": 1}, "r²SCAN": {"forms": 1}}, "forms": [{"form": "A", "Cu": {"neighbours_A": {"Rh": [2.68, 2.68, 2.68, 2.68, 2.68, 2.68, 2.68, 2.68, 2.68, 2.68, 2.68, 2.68]}, "next_atom_beyond_those_A": 3.79, "Voronoi_volume_A3": 13.6, "from_the_nearest_Rh_site_A": 0.0, "Bader_charge_e": 0.24}, "over_the_lowest_form_eV": {"r²SCAN": 0.0}}], "lowest_form_over_the_lowest_state_of_Cu_here_eV": {"r²SCAN": 0.0, "PBEsol": 0.0, "RPBE": 0.0}}, {"defect": "Cu in place of Rh, with one Rh vacancy", "searched": {"PET-MAD": {"starts": 20, "forms": 4, "paths": 6}, "r²SCAN": {"forms": 4, "paths": 2}}, "forms": [{"form": "A", "Cu": {"neighbours_A": {"Rh": [2.67, 2.67, 2.68, 2.68, 2.68, 2.68, 2.68, 2.68, 2.69, 2.69, 2.7, 2.7]}, "next_atom_beyond_those_A": 3.79, "Voronoi_volume_A3": 13.6, "from_the_nearest_Rh_site_A": 0.01, "Bader_charge_e": 0.23}, "emptiest_Rh_site_before_it_was_emptied": {"neighbours_A": {"Rh": [2.69, 2.69, 2.69, 2.69, 2.69, 2.69, 2.69, 2.69, 2.69, 2.69, 2.69, 2.69]}, "next_atom_beyond_those_A": 3.8, "Voronoi_volume_A3": 13.7}, "nearest_atom_to_that_site_now_A": 2.64, "Cu_to_that_A": 4.65, "over_the_lowest_form_eV": {"r²SCAN": 0.0}}, {"form": "B", "Cu": {"neighbours_A": {"Rh": [2.67, 2.67, 2.68, 2.68, 2.68, 2.68, 2.68, 2.68, 2.68, 2.68, 2.7, 2.72]}, "next_atom_beyond_those_A": 3.79, "Voronoi_volume_A3": 13.7, "from_the_nearest_Rh_site_A": 0.01, "Bader_charge_e": 0.25}, "emptiest_Rh_site_before_it_was_emptied": {"neighbours_A": {"Rh": [2.69, 2.69, 2.69, 2.69, 2.69, 2.69, 2.69, 2.69, 2.69, 2.69, 2.69, 2.69]}, "next_atom_beyond_those_A": 3.8, "Voronoi_volume_A3": 13.7}, "nearest_atom_to_that_site_now_A": 2.64, "Cu_to_that_A": 5.37, "over_the_lowest_form_eV": {"r²SCAN": 0.02}}, {"form": "C", "Cu": {"neighbours_A": {"Rh": [2.64, 2.64, 2.64, 2.64, 2.67, 2.67, 2.7, 2.7, 2.7, 2.7, 2.73]}, "next_atom_beyond_those_A": 3.72, "Voronoi_volume_A3": 14.6, "from_the_nearest_Rh_site_A": 0.05, "Bader_charge_e": 0.23}, "emptiest_Rh_site_before_it_was_emptied": {"neighbours_A": {"Rh": [2.69, 2.69, 2.69, 2.69, 2.69, 2.69, 2.69, 2.69, 2.69, 2.69, 2.69, 2.69]}, "next_atom_beyond_those_A": 3.8, "Voronoi_volume_A3": 13.7}, "nearest_atom_to_that_site_now_A": 2.64, "Cu_to_that_A": 2.64, "over_the_lowest_form_eV": {"r²SCAN": 0.03}}, {"form": "D", "Cu": {"neighbours_A": {"Rh": [2.67, 2.67, 2.67, 2.67, 2.68, 2.68, 2.68, 2.68, 2.69, 2.69, 2.69, 2.69]}, "next_atom_beyond_those_A": 3.78, "Voronoi_volume_A3": 13.6, "from_the_nearest_Rh_site_A": 0.01, "Bader_charge_e": 0.23}, "emptiest_Rh_site_before_it_was_emptied": {"neighbours_A": {"Rh": [2.69, 2.69, 2.69, 2.69, 2.69, 2.69, 2.69, 2.69, 2.69, 2.69, 2.69, 2.69]}, "next_atom_beyond_those_A": 3.8, "Voronoi_volume_A3": 13.7}, "nearest_atom_to_that_site_now_A": 2.64, "Cu_to_that_A": 3.79, "over_the_lowest_form_eV": {"r²SCAN": 0.09}}], "lowest_form_over_the_lowest_state_of_Cu_here_eV": {"r²SCAN": 1.79, "PBEsol": 2.02, "RPBE": 1.67}, "main_hops": [{"hop": 1, "between_forms": ["C", "C"], "atoms_that_move_A": [["Cu", 2.58]], "Cu_at_the_top": {"neighbours_A": {"Rh": [2.41, 2.41, 2.41, 2.42]}, "next_atom_beyond_those_A": 2.93, "Voronoi_volume_A3": 16.9, "Bader_charge_e": 0.28}, "top_over_its_two_ends_eV": {"r²SCAN": [0.89, 0.89]}, "top_over_the_lowest_form_eV": {"r²SCAN": 0.92}}, {"hop": 2, "between_forms": ["C", "C"], "atoms_that_move_A": [["Rh", 2.62]], "Rh_at_the_top": {"neighbours_A": {"Cu": [2.42], "Rh": [2.43, 2.47, 2.5, 2.83, 2.83, 2.99, 2.99]}, "next_atom_beyond_those_A": 3.45, "Voronoi_volume_A3": 17.1, "Bader_charge_e": 0.04}, "top_over_its_two_ends_eV": {"r²SCAN": [1.63, 1.63]}, "top_over_the_lowest_form_eV": {"r²SCAN": 1.65}}], "lowest_route_in_any_direction": {"hops_in_a_repeat": 4, "repeat_A": 2.69, "highest_hop": 2, "migration_barrier_eV": {"r²SCAN": 1.65, "PBEsol": 1.76, "RPBE": 1.54}}}, {"defect": "Cu as an interstitial, or on a site beside an interstitial Rh atom", "not_calculated": "The learned potential put this defect's forms, and any routes that it found, over 1 eV above another's."}], "at_the_boundary": [{"defect": "Cu on a site", "searched": {"PET-MAD": {"starts": 23, "forms": 7}, "r²SCAN": {"forms": 7}}, "forms": [{"form": "A", "Cu": {"height_A": 3.06, "neighbours_A": {"Rh": [2.61, 2.62, 2.65, 2.65, 2.68, 2.68, 2.68, 2.68, 2.68, 2.68, 2.69, 2.69]}, "next_atom_beyond_those_A": 3.75, "Voronoi_volume_A3": 13.4, "from_the_nearest_Rh_site_A": 0.05, "Bader_charge_e": 0.24}, "over_the_lowest_form_eV": {"r²SCAN": 0.0}}, {"form": "B", "Cu": {"height_A": 0.57, "neighbours_A": {"Rh": [2.47, 2.59, 2.6, 2.6, 2.62, 2.62, 2.63, 2.63, 2.69, 2.69]}, "next_atom_beyond_those_A": 3.66, "Voronoi_volume_A3": 13.9, "from_the_nearest_Rh_site_A": 0.03, "Bader_charge_e": 0.18}, "over_the_lowest_form_eV": {"r²SCAN": 0.04}}, {"form": "C", "Cu": {"height_A": 2.35, "neighbours_A": {"Rh": [2.63, 2.63, 2.65, 2.65, 2.67, 2.67, 2.7, 2.7, 2.71, 2.71, 2.71]}, "next_atom_beyond_those_A": 3.73, "Voronoi_volume_A3": 14.4, "from_the_nearest_Rh_site_A": 0.02, "Bader_charge_e": 0.22}, "over_the_lowest_form_eV": {"r²SCAN": 0.06}}], "lowest_form_over_the_lowest_state_of_Cu_here_eV": {"r²SCAN": 0.0, "PBEsol": 0.0, "RPBE": 0.0}}, {"defect": "Cu in place of Rh, with one Rh vacancy", "searched": {"PET-MAD": {"starts": 176, "forms": 147, "paths": 152}, "r²SCAN": {"forms": 17, "paths": 11, "further_tops_looked_at": 5}}, "forms": [{"form": "A", "Cu": {"height_A": 0.44, "neighbours_A": {"Rh": [2.58, 2.58, 2.61, 2.61, 2.7, 2.7, 2.73, 2.74, 2.74]}, "next_atom_beyond_those_A": 3.49, "Voronoi_volume_A3": 17.0, "from_the_nearest_Rh_site_A": 0.27, "Bader_charge_e": 0.24}, "emptiest_Rh_site_before_it_was_emptied": {"height_A": 1.1, "neighbours_A": {"Rh": [2.49, 2.6, 2.6, 2.67, 2.67, 2.69, 2.69, 2.69, 2.76, 2.76]}, "next_atom_beyond_those_A": 3.26, "Voronoi_volume_A3": 14.9}, "nearest_atom_to_that_site_now_A": 2.24, "Cu_to_that_A": 2.24, "over_the_lowest_form_eV": {"r²SCAN": 0.0}}, {"form": "B", "Cu": {"height_A": 0.13, "neighbours_A": {"Rh": [2.74, 2.74, 2.78, 2.78, 2.81, 2.82, 2.83, 2.86, 2.86, 3.11, 3.12, 3.41]}, "next_atom_beyond_those_A": 3.57, "Voronoi_volume_A3": 17.8, "from_the_nearest_Rh_site_A": 1.05, "Bader_charge_e": 0.29}, "emptiest_Rh_site_before_it_was_emptied": {"height_A": 0.55, "neighbours_A": {"Rh": [2.49, 2.6, 2.6, 2.62, 2.64, 2.64, 2.65, 2.65, 2.69, 2.69]}, "next_atom_beyond_those_A": 3.67, "Voronoi_volume_A3": 14.1}, "nearest_atom_to_that_site_now_A": 1.61, "Cu_to_that_A": 1.61, "over_the_lowest_form_eV": {"r²SCAN": 0.02}}, {"form": "C", "Cu": {"height_A": 1.08, "neighbours_A": {"Rh": [2.53, 2.59, 2.61, 2.67, 2.68, 2.68, 2.69, 2.7, 2.7, 2.71]}, "next_atom_beyond_those_A": 3.27, "Voronoi_volume_A3": 14.9, "from_the_nearest_Rh_site_A": 0.04, "Bader_charge_e": 0.25}, "emptiest_Rh_site_before_it_was_emptied": {"height_A": 1.1, "neighbours_A": {"Rh": [2.49, 2.6, 2.6, 2.67, 2.67, 2.69, 2.69, 2.69, 2.76, 2.76]}, "next_atom_beyond_those_A": 3.26, "Voronoi_volume_A3": 14.9}, "nearest_atom_to_that_site_now_A": 2.35, "Cu_to_that_A": 4.76, "over_the_lowest_form_eV": {"r²SCAN": 0.1}}, {"form": "D", "Cu": {"height_A": 0.56, "neighbours_A": {"Rh": [2.45, 2.58, 2.58, 2.6, 2.61, 2.62, 2.62, 2.63, 2.69, 2.69]}, "next_atom_beyond_those_A": 3.65, "Voronoi_volume_A3": 13.7, "from_the_nearest_Rh_site_A": 0.05, "Bader_charge_e": 0.16}, "emptiest_Rh_site_before_it_was_emptied": {"height_A": 1.1, "neighbours_A": {"Rh": [2.49, 2.6, 2.6, 2.67, 2.67, 2.69, 2.69, 2.69, 2.76, 2.76]}, "next_atom_beyond_those_A": 3.26, "Voronoi_volume_A3": 14.9}, "nearest_atom_to_that_site_now_A": 2.35, "Cu_to_that_A": 3.65, "over_the_lowest_form_eV": {"r²SCAN": 0.16}}, {"form": "E", "Cu": {"height_A": 0.55, "neighbours_A": {"Rh": [2.49, 2.59, 2.59, 2.6, 2.6, 2.61, 2.61, 2.62, 2.71, 2.75]}, "next_atom_beyond_those_A": 3.63, "Voronoi_volume_A3": 13.8, "from_the_nearest_Rh_site_A": 0.02, "Bader_charge_e": 0.18}, "emptiest_Rh_site_before_it_was_emptied": {"height_A": 0.55, "neighbours_A": {"Rh": [2.49, 2.6, 2.6, 2.62, 2.64, 2.64, 2.65, 2.65, 2.69, 2.69]}, "next_atom_beyond_those_A": 3.67, "Voronoi_volume_A3": 14.1}, "nearest_atom_to_that_site_now_A": 1.7, "Cu_to_that_A": 4.38, "host_atoms_well_off_their_sites": 1, "over_the_lowest_form_eV": {"r²SCAN": 0.2}}, {"form": "F", "Cu": {"height_A": 1.17, "neighbours_A": {"Rh": [2.45, 2.54, 2.59, 2.62, 2.62, 2.65, 2.7, 2.72, 2.72, 2.85]}, "next_atom_beyond_those_A": 3.39, "Voronoi_volume_A3": 14.5, "from_the_nearest_Rh_site_A": 0.09, "Bader_charge_e": 0.22}, "emptiest_Rh_site_before_it_was_emptied": {"height_A": 0.55, "neighbours_A": {"Rh": [2.49, 2.6, 2.6, 2.62, 2.64, 2.64, 2.65, 2.65, 2.69, 2.69]}, "next_atom_beyond_those_A": 3.67, "Voronoi_volume_A3": 14.1}, "nearest_atom_to_that_site_now_A": 1.7, "Cu_to_that_A": 3.64, "host_atoms_well_off_their_sites": 1, "over_the_lowest_form_eV": {"r²SCAN": 0.22}}], "lowest_form_over_the_lowest_state_of_Cu_here_eV": {"r²SCAN": 1.31, "PBEsol": 1.41, "RPBE": 1.13}, "main_hops": [{"hop": 1, "between_forms": ["C", "B"], "atoms_that_move_A": [["Rh", 2.34], ["Cu", 1.02]], "Cu_at_the_top": {"height_A": 0.18, "neighbours_A": {"Rh": [2.64, 2.71, 2.72, 2.73, 2.77, 2.81, 2.83, 2.83, 2.85, 2.86]}, "next_atom_beyond_those_A": 3.22, "Voronoi_volume_A3": 16.4, "Bader_charge_e": 0.28}, "top_over_its_two_ends_eV": {"r²SCAN": [0.62, 0.7]}, "top_over_the_lowest_form_eV": {"r²SCAN": 0.72}}, {"hop": 2, "between_forms": ["E", "B"], "atoms_that_move_A": [["Rh", 2.39], ["Cu", 1.6], ["Rh", 0.94]], "Cu_at_the_top": {"height_A": 0.4, "neighbours_A": {"Rh": [2.55, 2.57, 2.59, 2.61, 2.74, 2.76, 2.76, 2.78, 2.82, 3.03]}, "next_atom_beyond_those_A": 3.38, "Voronoi_volume_A3": 16.0, "Bader_charge_e": 0.22}, "top_over_its_two_ends_eV": {"r²SCAN": [0.58, 0.76]}, "top_over_the_lowest_form_eV": {"r²SCAN": 0.78}}, {"hop": 3, "between_forms": ["one that isn't listed", "one that isn't listed"], "atoms_that_move_A": [["Rh", 2.38], ["Rh", 0.91]], "Rh_at_the_top": {"height_A": 0.45, "neighbours_A": {"Rh": [2.44, 2.48, 2.59, 2.65, 2.73, 2.95], "Cu": [2.51]}, "next_atom_beyond_those_A": 3.2, "Voronoi_volume_A3": 16.6, "Bader_charge_e": -0.01}, "top_over_the_lowest_form_eV": {"r²SCAN": 0.81}}, {"hop": 4, "between_forms": ["C", "F"], "atoms_that_move_A": [["Rh", 2.35], ["Rh", 0.93]], "Rh_at_the_top": {"height_A": 0.37, "neighbours_A": {"Rh": [2.4, 2.48, 2.54, 2.62, 2.63, 2.65]}, "next_atom_beyond_those_A": 3.06, "Voronoi_volume_A3": 16.4, "Bader_charge_e": 0.02}, "top_over_its_two_ends_eV": {"r²SCAN": [0.75, 0.64]}, "top_over_the_lowest_form_eV": {"r²SCAN": 0.85}}, {"hop": 5, "between_forms": ["E", "D"], "atoms_that_move_A": [["Rh", 2.36], ["Rh", 0.94]], "Rh_at_the_top": {"height_A": 0.37, "neighbours_A": {"Rh": [2.41, 2.49, 2.55, 2.6, 2.63, 2.64]}, "next_atom_beyond_those_A": 3.04, "Voronoi_volume_A3": 16.3, "Bader_charge_e": 0.02}, "top_over_its_two_ends_eV": {"r²SCAN": [0.66, 0.7]}, "top_over_the_lowest_form_eV": {"r²SCAN": 0.86}}], "lowest_route_along_[1-10]": {"hops_in_a_repeat": 7, "repeat_A": {"[1-10]": 2.69, "[11-4]": 0.0}, "highest_hop": 4, "migration_barrier_eV": {"r²SCAN": 0.85, "PBEsol": 0.9, "RPBE": 0.81}}, "lowest_route_along_[11-4]": {"hops_in_a_repeat": 18, "repeat_A": {"[1-10]": 2.69, "[11-4]": 8.06}, "highest_hop": 5, "migration_barrier_eV": {"r²SCAN": 0.86, "PBEsol": 0.9, "RPBE": 0.83}}}, {"defect": "Cu as an interstitial, or on a site beside an interstitial Rh atom", "searched": {"PET-MAD": {"starts": 140, "forms": 20, "paths": 218}, "r²SCAN": {"forms": 3, "paths": 4}}, "forms": [{"form": "A", "Cu": {"height_A": 0.48, "neighbours_A": {"Rh": [2.29, 2.33, 2.34, 2.38, 2.45, 2.45, 2.52, 2.52]}, "next_atom_beyond_those_A": 3.36, "Voronoi_volume_A3": 12.0, "from_the_nearest_Rh_site_A": 2.01, "Bader_charge_e": 0.16}, "over_the_lowest_form_eV": {"r²SCAN": 0.0}}, {"form": "B", "Cu": {"height_A": 0.66, "neighbours_A": {"Rh": [2.4, 2.43, 2.47, 2.47, 2.67, 2.68, 2.69, 2.88, 2.89]}, "next_atom_beyond_those_A": 3.14, "Voronoi_volume_A3": 14.2, "from_the_nearest_Rh_site_A": 0.36, "Bader_charge_e": 0.21}, "Rh_atom_farthest_off_a_site": {"height_A": 0.34, "neighbours_A": {"Rh": [2.35, 2.35, 2.41, 2.51, 2.51, 2.58, 2.58], "Cu": [2.4]}, "next_atom_beyond_those_A": 3.34, "Voronoi_volume_A3": 12.7, "from_the_nearest_Rh_site_A": 1.99}, "Cu_to_that_A": 2.4, "host_atoms_well_off_their_sites": 1, "over_the_lowest_form_eV": {"r²SCAN": 0.95}}, {"form": "C", "Cu": {"height_A": 0.55, "neighbours_A": {"Rh": [2.5, 2.53, 2.58, 2.61, 2.62, 2.63, 2.64, 2.68, 2.68, 2.77, 2.86]}, "next_atom_beyond_those_A": 3.68, "Voronoi_volume_A3": 13.7, "from_the_nearest_Rh_site_A": 0.07, "Bader_charge_e": 0.18}, "Rh_atom_farthest_off_a_site": {"height_A": 0.36, "neighbours_A": {"Rh": [2.31, 2.37, 2.38, 2.46, 2.52, 2.55, 2.58], "Cu": [2.5]}, "next_atom_beyond_those_A": 3.29, "Voronoi_volume_A3": 12.7, "from_the_nearest_Rh_site_A": 1.94}, "Cu_to_that_A": 2.5, "host_atoms_well_off_their_sites": 1, "over_the_lowest_form_eV": {"r²SCAN": 0.96}}], "lowest_form_over_the_lowest_state_of_Cu_here_eV": {"r²SCAN": 0.97, "PBEsol": 1.03, "RPBE": 0.97}, "main_hops": [{"hop": 1, "between_forms": ["A", "A"], "atoms_that_move_A": [["Cu", 2.69]], "Cu_at_the_top": {"height_A": 0.74, "neighbours_A": {"Rh": [2.22, 2.24, 2.36, 2.39, 2.4, 2.63, 2.63]}, "next_atom_beyond_those_A": 3.17, "Voronoi_volume_A3": 12.8, "Bader_charge_e": 0.2}, "top_over_its_two_ends_eV": {"r²SCAN": [0.9, 0.9]}, "top_over_the_lowest_form_eV": {"r²SCAN": 0.9}}, {"hop": 2, "between_forms": ["A", "C"], "atoms_that_move_A": [["Rh", 2.28], ["Cu", 2.15]], "Cu_at_the_top": {"height_A": 0.09, "neighbours_A": {"Rh": [2.36, 2.39, 2.41, 2.42, 2.43]}, "next_atom_beyond_those_A": 2.7, "Voronoi_volume_A3": 13.9, "Bader_charge_e": 0.19}, "top_over_its_two_ends_eV": {"r²SCAN": [1.76, 0.79]}, "top_over_the_lowest_form_eV": {"r²SCAN": 1.76}}, {"hop": 3, "between_forms": ["B", "C"], "atoms_that_move_A": [["Rh", 2.36], ["Rh", 2.3], ["Rh", 1.98]], "Rh_at_the_top": {"height_A": 1.68, "neighbours_A": {"Rh": [2.33, 2.44, 2.46, 2.48, 2.53, 2.74, 2.77, 2.84, 2.88], "Cu": [2.75]}, "next_atom_beyond_those_A": 3.23, "Voronoi_volume_A3": 13.4, "Bader_charge_e": -0.02}, "top_over_its_two_ends_eV": {"r²SCAN": [1.01, 1.0]}, "top_over_the_lowest_form_eV": {"r²SCAN": 1.96}}], "lowest_route_along_[1-10]": {"hops_in_a_repeat": 1, "repeat_A": {"[1-10]": 2.69, "[11-4]": 0.0}, "highest_hop": 1, "migration_barrier_eV": {"r²SCAN": 0.9, "PBEsol": 0.95, "RPBE": 0.8}}, "lowest_route_along_[11-4]": {"hops_in_a_repeat": 6, "repeat_A": {"[1-10]": 2.69, "[11-4]": 8.06}, "highest_hop": 3, "migration_barrier_eV": {"r²SCAN": 1.96, "PBEsol": 2.1, "RPBE": 1.72}}}], "result": {"in the perfect crystal": {"carried_in_r²SCAN_by": "Cu in place of Rh, with one Rh vacancy", "activation_energy_eV": {"r²SCAN": 3.44, "PBEsol": 3.78, "RPBE": 3.21}}, "along [1-10]": {"carried_in_r²SCAN_by": "Cu as an interstitial, or on a site beside an interstitial Rh atom", "activation_energy_eV": {"r²SCAN": 1.87, "PBEsol": 1.98, "RPBE": 1.77}}, "along [11-4]": {"carried_in_r²SCAN_by": "Cu in place of Rh, with one Rh vacancy", "activation_energy_eV": {"r²SCAN": 2.17, "PBEsol": 2.31, "RPBE": 1.96}}, "segregation_energy_eV_negative_if_bound": {"r²SCAN": -0.13, "PBEsol": -0.14, "RPBE": -0.11}, "easiest_top_over_the_lowest_state_in_the_perfect_crystal_eV": {"r²SCAN": 1.74, "PBEsol": 1.84, "RPBE": 1.66}, "easiest_direction_less_the_perfect_crystal_eV": {"r²SCAN": -1.57, "PBEsol": -1.81, "RPBE": -1.44}, "agreement": "The methods agree on the sign. In r²SCAN, PBEsol and RPBE the activation energy is lower along the boundary. They span 0.37 eV, or 20% of the largest.", "with_the_segregation_energy_counted": {"about": "That difference plus the segregation energy is the change in the activation energy of the flux of Cu, while it's dilute and in equilibrium with the perfect crystal. A strongly bound one soon fills its sites, and then gains less.", "easiest_direction_less_the_perfect_crystal_eV": {"r²SCAN": -1.7, "PBEsol": -1.94, "RPBE": -1.55}, "agreement": "The methods agree on the sign. In r²SCAN, PBEsol and RPBE that flux has a lower activation energy along the boundary. They span 0.39 eV, or 20% of the largest."}, "log10_rates": {"about": "The common logarithm of (kT/h) exp(−E/kT), per second, with that activation energy as E. The prefactor is assumed, and entropies and correlation are left out, so it may be off by a few powers of ten.", "at_100_C": {"easiest direction": {"r²SCAN": -12.4, "PBEsol": -13.9, "RPBE": -11.0, "spread": 2.9}, "perfect crystal": {"r²SCAN": -33.6, "PBEsol": -38.2, "RPBE": -30.5, "spread": 7.7}}, "at_400_C": {"easiest direction": {"r²SCAN": -0.9, "PBEsol": -1.7, "RPBE": -0.1, "spread": 1.6}, "perfect crystal": {"r²SCAN": -12.6, "PBEsol": -15.2, "RPBE": -10.9, "spread": 4.3}}}}, "structures": {"of": "Cu as an interstitial, or on a site beside an interstitial Rh atom, at the boundary, relaxed in r²SCAN", "cell_A": [[5.3749, 8.0623, 0.0], [-5.3749, 8.0623, 0.0], [0.0, 0.0, 24.6096]], "boundary_at_z_A": 12.3, "symbols": "Rh Rh Rh Rh Rh Rh Rh Rh Rh Rh Rh Rh Rh Rh Rh Rh Rh Rh Rh Rh Rh Rh Rh Rh Rh Rh Rh Rh Rh Rh Rh Rh Rh Rh Rh Rh Rh Rh Rh Rh Rh Rh Rh Rh Rh Rh Rh Rh Rh Rh Rh Rh Rh Rh Rh Rh Rh Rh Rh Rh Rh Rh Rh Rh Rh Rh Rh Rh Rh Rh Rh Rh Rh Rh Rh Rh Rh Rh Rh Rh Rh Rh Rh Rh Rh Rh Rh Rh Rh Rh Rh Rh Rh Rh Rh Rh Rh Rh Rh Rh Rh Rh Rh Rh Rh Rh Rh Rh Rh Rh Rh Rh Rh Rh Rh Rh Rh Rh Rh Rh Rh Rh Rh Rh Rh Rh Rh Rh Rh Rh Rh Rh Rh Rh Rh Rh Rh Rh Rh Rh Rh Rh Rh Rh Rh Rh Rh Rh Rh Rh Rh Rh Cu", "lowest_form_A": [[-2.02, 10.11, 0.55], [-0.67, 12.27, 1.1], [-2.02, 14.61, 1.68], [-0.67, 10.58, 22.92], [-2.02, 8.24, 23.51], [-0.67, 14.14, 24.06], [0.67, 2.05, 0.55], [2.02, 4.21, 1.1], [0.67, 6.54, 1.68], [2.02, 2.51, 22.92], [0.67, 0.18, 23.51], [2.02, 6.08, 24.06], [0.67, 10.11, 0.55], [2.02, 12.27, 1.1], [0.67, 14.61, 1.68], [2.02, 10.58, 22.92], [0.67, 8.24, 23.51], [2.02, 14.14, 24.06], [3.36, 10.11, 0.55], [4.7, 12.27, 1.1], [3.36, 14.61, 1.68], [4.7, 10.58, 22.92], [3.36, 8.24, 23.51], [4.7, 14.14, 24.06], [-0.67, 8.73, 2.35], [-2.02, 10.98, 3.0], [-0.67, 13.23, 3.58], [-2.02, 15.45, 4.23], [-0.67, 9.63, 4.88], [-2.01, 11.89, 5.49], [-0.67, 14.1, 6.11], [-2.01, 8.27, 6.75], [-0.66, 10.53, 7.37], [-2.02, 12.76, 8.02], [-0.67, 14.97, 8.61], [-2.0, 9.2, 9.24], [-0.67, 11.43, 9.91], [-2.02, 13.59, 10.6], [-0.79, 15.88, 10.99], [-2.04, 10.03, 11.74], [-0.7, 14.05, 12.84], [-2.02, 11.9, 13.43], [-0.68, 9.58, 13.99], [-2.01, 15.46, 14.69], [-0.68, 13.18, 15.35], [-2.0, 10.97, 15.96], [-0.67, 8.73, 16.56], [-2.02, 14.56, 17.23], [-0.67, 12.29, 17.86], [-2.01, 10.08, 18.48], [-0.67, 15.92, 19.13], [-2.02, 13.66, 19.73], [-0.67, 11.42, 20.39], [-2.02, 9.2, 21.01], [-0.67, 15.01, 21.62], [-2.02, 12.76, 22.26], [2.02, 0.67, 2.35], [0.67, 2.92, 3.0], [2.01, 5.17, 3.6], [0.67, 7.39, 4.23], [2.02, 1.57, 4.88], [0.67, 3.82, 5.5], [2.01, 6.05, 6.13], [0.67, 0.2, 6.74], [2.02, 2.46, 7.37], [0.67, 4.71, 8.03], [2.01, 6.92, 8.68], [0.67, 1.1, 9.25], [2.03, 3.36, 9.89], [0.67, 5.55, 10.61], [2.0, 7.9, 11.19], [0.67, 2.16, 11.7], [2.02, 6.03, 12.85], [0.67, 3.89, 13.44], [2.04, 1.6, 14.08], [0.67, 7.4, 14.67], [2.02, 5.15, 15.34], [0.67, 2.92, 15.96], [2.02, 0.68, 16.61], [0.67, 6.5, 17.22], [2.02, 4.24, 17.85], [0.67, 2.02, 18.49], [2.01, 7.86, 19.1], [0.67, 5.6, 19.72], [2.01, 3.36, 20.38], [0.67, 1.14, 21.01], [2.01, 6.95, 21.6], [0.67, 4.7, 22.25], [2.01, 8.73, 2.35], [0.67, 10.98, 3.0], [2.02, 13.23, 3.58], [0.67, 15.45, 4.22], [2.01, 9.63, 4.88], [0.67, 11.89, 5.48], [2.02, 14.1, 6.11], [0.67, 8.27, 6.77], [2.01, 10.53, 7.36], [0.67, 12.76, 8.02], [2.02, 14.97, 8.61], [0.67, 9.18, 9.27], [2.01, 11.43, 9.91], [0.67, 13.62, 10.6], [2.13, 15.88, 10.99], [0.67, 10.05, 11.75], [2.04, 14.05, 12.84], [0.67, 11.91, 13.42], [2.02, 9.58, 13.98], [0.67, 15.36, 14.93], [2.02, 13.18, 15.35], [0.67, 10.95, 15.94], [2.01, 8.73, 16.56], [0.67, 14.52, 17.32], [2.01, 12.29, 17.86], [0.67, 10.07, 18.48], [2.02, 15.92, 19.12], [0.67, 13.65, 19.77], [2.01, 11.42, 20.39], [0.67, 9.2, 21.01], [2.02, 15.01, 21.62], [0.67, 12.76, 22.28], [4.7, 8.73, 2.35], [3.36, 10.98, 3.0], [4.7, 13.23, 3.6], [3.36, 15.45, 4.23], [4.7, 9.63, 4.88], [3.36, 11.89, 5.49], [4.7, 14.11, 6.13], [3.35, 8.27, 6.75], [4.7, 10.53, 7.37], [3.36, 12.76, 8.02], [4.71, 14.99, 8.68], [3.34, 9.2, 9.24], [4.69, 11.43, 9.89], [3.36, 13.59, 10.6], [4.72, 15.96, 11.19], [3.38, 10.03, 11.74], [4.7, 14.09, 12.85], [3.36, 11.9, 13.42], [4.67, 9.66, 14.08], [3.35, 15.46, 14.69], [4.7, 13.22, 15.34], [3.34, 10.97, 15.96], [4.69, 8.74, 16.61], [3.36, 14.56, 17.23], [4.7, 12.3, 17.85], [3.36, 10.08, 18.48], [4.7, 15.92, 19.1], [3.36, 13.66, 19.73], [4.7, 11.42, 20.38], [3.36, 9.2, 21.01], [4.7, 15.01, 21.6], [3.36, 12.76, 22.26], [-4.7, 8.1, 12.79]], "top_of_the_easiest_route_A": [[-2.02, 10.11, 0.55], [-0.67, 12.27, 1.1], [-2.02, 14.61, 1.68], [-0.67, 10.58, 22.92], [-2.02, 8.24, 23.51], [-0.67, 14.14, 24.06], [0.67, 2.05, 0.55], [2.02, 4.21, 1.1], [0.67, 6.54, 1.68], [2.02, 2.51, 22.92], [0.67, 0.18, 23.51], [2.02, 6.08, 24.06], [0.67, 10.11, 0.55], [2.02, 12.27, 1.1], [0.67, 14.61, 1.68], [2.02, 10.58, 22.92], [0.67, 8.24, 23.51], [2.02, 14.14, 24.06], [3.36, 10.11, 0.55], [4.7, 12.27, 1.1], [3.36, 14.61, 1.68], [4.7, 10.58, 22.92], [3.36, 8.24, 23.51], [4.7, 14.14, 24.06], [-0.67, 8.72, 2.35], [-2.02, 10.98, 3.0], [-0.68, 13.22, 3.59], [-2.02, 15.44, 4.23], [-0.67, 9.62, 4.88], [-2.02, 11.88, 5.5], [-0.68, 14.09, 6.13], [-2.01, 8.24, 6.74], [-0.67, 10.51, 7.37], [-2.02, 12.74, 8.04], [-0.68, 14.96, 8.66], [-2.0, 9.16, 9.22], [-0.68, 11.39, 9.92], [-2.02, 13.57, 10.65], [-0.66, 15.93, 11.15], [-2.03, 10.02, 11.74], [-0.62, 14.13, 12.86], [-1.98, 12.02, 13.3], [-0.71, 9.61, 14.02], [-2.02, 15.48, 14.68], [-0.67, 13.22, 15.34], [-1.96, 11.02, 16.02], [-0.67, 8.75, 16.59], [-2.02, 14.57, 17.22], [-0.66, 12.33, 17.87], [-2.01, 10.1, 18.49], [-0.67, 15.93, 19.11], [-2.02, 13.68, 19.72], [-0.67, 11.44, 20.39], [-2.02, 9.21, 21.01], [-0.67, 15.02, 21.61], [-2.02, 12.77, 22.26], [2.02, 0.66, 2.35], [0.67, 2.91, 3.0], [2.02, 5.16, 3.6], [0.67, 7.38, 4.23], [2.02, 1.55, 4.88], [0.67, 3.81, 5.5], [2.02, 6.03, 6.14], [0.67, 0.18, 6.74], [2.02, 2.45, 7.37], [0.68, 4.68, 8.04], [2.02, 6.9, 8.69], [0.66, 1.1, 9.22], [2.02, 3.33, 9.93], [0.67, 5.51, 10.65], [2.02, 7.88, 11.16], [0.68, 1.96, 11.74], [2.01, 6.1, 12.86], [0.64, 3.96, 13.3], [2.01, 2.01, 14.19], [0.67, 7.42, 14.68], [2.02, 5.16, 15.31], [0.62, 2.96, 16.02], [2.02, 0.71, 16.57], [0.68, 6.5, 17.22], [2.01, 4.27, 17.86], [0.66, 2.04, 18.49], [2.02, 7.87, 19.11], [0.67, 5.62, 19.73], [2.01, 3.37, 20.39], [0.67, 1.15, 21.01], [2.02, 6.96, 21.61], [0.67, 4.71, 22.26], [2.02, 8.72, 2.35], [0.67, 10.97, 3.0], [2.02, 13.21, 3.57], [0.67, 15.44, 4.22], [2.02, 9.61, 4.88], [0.67, 11.87, 5.48], [2.02, 14.07, 6.08], [0.67, 8.25, 6.76], [2.02, 10.5, 7.37], [0.66, 12.72, 8.02], [2.02, 14.92, 8.53], [0.68, 9.16, 9.26], [2.02, 11.38, 9.91], [0.66, 13.57, 10.55], [2.02, 15.81, 10.84], [0.66, 10.02, 11.76], [2.01, 13.89, 12.73], [0.65, 11.88, 13.44], [2.01, 9.58, 14.0], [0.61, 15.42, 14.81], [2.01, 13.21, 15.33], [0.68, 10.97, 15.95], [2.01, 8.75, 16.57], [0.67, 14.56, 17.26], [2.01, 12.31, 17.86], [0.67, 10.09, 18.48], [2.01, 15.94, 19.11], [0.68, 13.68, 19.75], [2.01, 11.43, 20.39], [0.67, 9.2, 21.01], [2.01, 15.03, 21.61], [0.67, 12.76, 22.27], [4.7, 8.72, 2.35], [3.36, 10.97, 3.0], [4.71, 13.22, 3.59], [3.36, 15.44, 4.22], [4.7, 9.62, 4.88], [3.36, 11.87, 5.48], [4.7, 14.09, 6.13], [3.36, 8.25, 6.76], [4.7, 10.51, 7.37], [3.37, 12.72, 8.02], [4.71, 14.96, 8.66], [3.36, 9.16, 9.26], [4.71, 11.39, 9.92], [3.37, 13.57, 10.55], [4.7, 15.93, 11.15], [3.37, 10.02, 11.76], [4.64, 14.13, 12.86], [3.37, 11.88, 13.44], [4.74, 9.61, 14.02], [3.42, 15.42, 14.81], [4.69, 13.21, 15.34], [3.35, 10.97, 15.95], [4.7, 8.75, 16.58], [3.36, 14.56, 17.26], [4.68, 12.33, 17.88], [3.36, 10.09, 18.48], [4.7, 15.93, 19.11], [3.35, 13.68, 19.75], [4.7, 11.44, 20.39], [3.36, 9.2, 21.01], [4.7, 15.02, 21.61], [3.36, 12.76, 22.27], [-3.36, 8.16, 13.04]]}, "run_times": ["search for forms and paths on the learned potential PET-MAD, 20 runs (107 to 153 atoms): 2 to 1,201 s each on 8 vCPUs (AMD EPYC, Intel Xeon).", "search for forms and paths on the learned potential PET-MAD, 2 runs (151 to 153 atoms): 1,029 to 1,272 s each on 16 vCPUs (AMD EPYC).", "force constants on the learned potential PET-MAD, from which DFT's optimiser starts, 16 runs (151 to 153 atoms): 40 to 276 s each on 8 vCPUs (AMD EPYC, Intel Xeon).", "r²SCAN relaxations of forms, paths and saddles in the DFT code, 19 runs (151 to 153 atoms): 10 to 117 s each on one H100.", "r²SCAN single point, with a search for lower electronic states, in the DFT code, 27 runs (107 to 153 atoms): 35 to 72 s each on one H100.", "PBEsol stresses of the perfect crystal, for its lattice, in the DFT code (1 atoms): 6 s on 16 vCPUs (AMD EPYC).", "PBEsol single point, with a search for lower electronic states, in the DFT code, 9 runs (151 to 153 atoms): 24 to 30 s each on one H100.", "RPBE stresses of the perfect crystal, for its lattice, in the DFT code (1 atoms): 5 s on 16 vCPUs (AMD EPYC).", "RPBE single point, with a search for lower electronic states, in the DFT code, 9 runs (151 to 153 atoms): 26 to 46 s each on one H100.", "r²SCAN single point, with a search for lower electronic states, in the DFT code, 2 runs (108 to 152 atoms): 39 to 58 s each on one H200.", "PBEsol single point, with a search for lower electronic states, in the DFT code (152 atoms): 22 s on one H200.", "RPBE single point, with a search for lower electronic states, in the DFT code (152 atoms): 24 s on one H200.", "r²SCAN relaxations of forms, paths and saddles in the DFT code, 6 runs (107 to 108 atoms): 240 to 725 s each on 8 vCPUs (AMD EPYC, Intel Xeon).", "PBEsol single point, with a search for lower electronic states, in the DFT code, 5 runs (107 to 108 atoms): 139 to 588 s each on 8 vCPUs (AMD EPYC, AMD EPYC 9755, Intel Xeon).", "RPBE single point, with a search for lower electronic states, in the DFT code, 5 runs (107 to 108 atoms): 259 to 729 s each on 8 vCPUs (AMD EPYC, AMD EPYC 9755, Intel Xeon)."]}